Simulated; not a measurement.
{"material": "Pm-3m HoMg(110) on Pnma YScO₃(100)", "family": "metals on semiconductors and insulators", "design": {"substrate": "YScO3", "film": "HoMg", "fit": 1}, "method": "One abrupt interface between two stoichiometric slabs in vacuum, at 0 K, with the film strained to the substrate. Indices are on the axes of each space group's standard setting. Each crystal was relaxed beforehand in r²SCAN+rVV10 in VASP. The learned potential PET-MAD ranked its faces and endings, and with D3 chose the arrangement, and but for magnetic metals and some other magnets set the film's thinning and inner displacements and each slab's far face, which DFT holds as they are. r²SCAN+rVV10 in our DFT code (PAW, 480 eV, dipole correction) relaxed up to 6 Å on each side of the interface, and the same atoms of each slab alone, for up to three pairs of endings. The values are those of the pair with the highest work of separation less the cost of its two cuts, which is the potential's less what the bare slabs gain in DFT. Band edges are those of the unstrained bulk crystals in HSE06, plus any spin–orbit shift from r²SCAN in VASP, lined up by the atoms' potentials in each slab's middle, and followed to the interface along any field there.", "check_against_measurements": {"summary": "The barriers were compared with published measurements on 249 pairs, whatever face was measured and with a pair's two barriers related by its measured gap, and were 0.45 eV off for electrons and 0.53 for holes (root mean square), with the largest misses on wide gaps. Their differences between two substrates under one metal beat predicting none, though for electrons only narrowly without the gaps of over 5 eV, but those between two metals on one substrate didn't: they were 0.44 eV off against 0.38, though 70% of those measured at 0.2 eV or more had the right sign. The works were compared with those of 62 pairs, mostly from liquid drops on ceramics or glass and then raised by 28% (the median by which the solid metals' calculated surface energies exceed their liquids' measured surface tensions), and were 0.76 J/m² too high on average, most of all on nitrides, SiC and diamond, and their differences were worse than predicting none (1.04 against 0.54 J/m²). The dipole is unchecked. Where two metals' barriers were calculated to differ by 0.65 eV or more, the measured difference was typically a third of that, so a ranking of metals is the calculation's, and may not hold in real contacts. The 25 electron barriers that were calculated at 0.6 eV or less, with 1.5 eV or more for holes, were 0.5 eV too low on average. About a fifth of the library was added after this comparison: most of its magnets, ordered alloys and semimetals, every crystal of over 24 atoms, and those with Pr, Nd or a noble gas. Eleven electron barriers with those metals, seven of them Cr's, were then 0.77 eV off, or 0.43 without Cr on BN, which was 2.2 eV too low. Three more were stopped unfinished.", "properties": {"electron barrier": {"bar": "missed, with an error in a change of substrate of 0.63 eV, against a bar of 0.40 and 1.31 for predicting no change", "least_change_taken_as_resolved": "0.65 eV"}, "hole barrier": {"bar": "missed, with an error in a change of substrate of 0.80 eV, against a bar of 0.40 and 1.71 for predicting no change", "least_change_taken_as_resolved": "0.8 eV"}}, "failed": {"a barrier's change between two metals on one substrate": "an error of 0.44 eV, against a bar of 0.40 and 0.38 for predicting no change", "work of separation": "an error in a change of 1.04 J/m², against a bar of 0.45 and 0.54 for predicting no change"}}, "known_limit": "Against measurements of liquid metals on crystals with a gap, this method's works of separation did worse than predicting no change. They are those of ideal, clean faces, and can be many times the measured ones, above all on diamond, SiC and nitrides. Where our DFT code holds a lanthanide's 4f shell in the core, it uses pslibrary's PAW files with an added f projector. That projector was set by agreement with VASP, so a repeat in VASP isn't wholly independent.", "warnings": ["The 4f electrons of Ho are held in the core, as for a trivalent atom, by pslibrary's PAW files with an added f projector that was set by agreement with VASP.", "Nothing tests how far the two crystals would react in time, or whether this interface could be grown. Other faces, endings or oxygen contents can give very different values."], "substrate": {"formula": "YScO3", "space_group": "Pnma", "lattice_lengths_A": [5.715, 7.888, 5.417], "face": "(100)", "cells_in_the_ending": 1, "outer_planes_before_relaxing": "O₂, YO at 0.8 Å, Sc₂ at 1.1 Å, YO at 1.4 Å", "on_the_relaxed_bare_face": "each element's outermost atom lies at a depth of 0.0 Å for O, 0.7 Å for Y and 0.9 Å for Sc", "hse06_gap_eV": 6.3, "r2scan_rvv10_gap_without_spin_orbit_coupling_eV": 5.03, "spin_orbit_coupling_included": true, "bare_ionisation_energy_eV": 7.09, "bare_electron_affinity_eV": 0.79}, "film": {"formula": "HoMg", "space_group": "Pm-3m", "lattice_lengths_A": [3.764, 3.764, 3.764], "face": "(110)", "cells_in_the_ending": 1, "outer_planes_before_relaxing": "HoMg, HoMg at 2.7 Å", "on_the_relaxed_bare_face": "each element's outermost atom lies at a depth of 0.0 Å for Mg and 0.2 Å for Ho", "note": "The lattice lengths are the unstrained crystal's, and the bare levels the strained film's.", "bare_work_function_eV": 3.64}, "fit": "2 cells of HoMg(110) on 1 of YScO₃(100), with [1-10] along [001], in 42.7 Å² and 90 atoms; the film is strained by +4.8% and +1.8% in the plane and −1.9% along its normal", "values": {"electron_barrier_eV": 1.69, "hole_barrier_eV": 4.61, "work_of_separation_J_per_m2": 2.12, "shortest_distance_across_A": 2.13, "interface_dipole_eV": 1.16}, "standard_errors": {}, "definitions": {"electron_barrier_eV": "The substrate's conduction edge less the Fermi level.", "hole_barrier_eV": "The Fermi level less the substrate's valence edge.", "work_of_separation_J_per_m2": "The energy to part the interface into two relaxed slabs, with the film still strained.", "shortest_distance_across_A": "The shortest distance between an atom of the substrate and one of the film.", "interface_dipole_eV": "How far joining raises the film's levels against the substrate's, from where a common vacuum level puts them."}, "search": ["the learned potential PET-MAD, with D3's dispersion, relaxed 32 placings, and has a work of separation of 2.08 J/m² for this one", "YScO₃ ends, before relaxing and in one cell of its face, in O₂, YO at 0.8 Å, Sc₂ at 1.1 Å, YO at 1.4 Å", "HoMg ends, before relaxing and in one cell of its face, in HoMg, HoMg at 2.7 Å", "the potential has no spin, and was given Y in place of Ho"], "other_endings": [], "bonding": "shortest distance across 2.13 Å (Ho–O, the film's atom first); contacts within 1.17 times their covalent radii and 0.7 Å of both atoms' shortest: Ho–O 4.7 per nm² at 2.13 Å, Mg–O 2.3 per nm² at 2.20 Å, Mg–Sc 4.7 per nm² at 3.50 Å, Mg–Y 2.3 per nm² at 3.50 Å", "structure": {"cell_A": [[5.417, 0.0, 0.0], [0.0, 7.888, 0.0], [0.0, 0.0, 44.8]], "symbols": "O O Y O Sc Sc O Y O O O O Y O Sc Sc O Y O O O O Y O Sc Sc O Y O O O O Y O Sc Sc O Y O O O O Y O Sc Sc O Y O O O O Y O Sc Sc O Y O O O O Y O Sc Sc O Y O O Ho Mg Ho Mg Ho Mg Ho Mg Ho Mg Ho Mg Ho Mg Ho Mg Ho Mg Ho Mg", "substrate_atoms": 70, "positions_from_the_learned_potential_A": [[3.43, 3.81, 6.73], [3.43, 0.14, 6.74], [2.8, 5.92, 7.41], [0.57, 1.97, 7.18], [5.25, 0.12, 7.59], [5.25, 3.83, 7.59], [4.91, 5.92, 7.75], [2.65, 1.98, 7.75], [1.57, 4.49, 8.69], [1.57, 7.35, 8.69], [4.4, 3.44, 9.34], [4.4, 0.51, 9.34], [0.15, 5.92, 10.01], [1.99, 1.97, 10.01], [2.67, 0.02, 10.38], [2.67, 3.92, 10.38], [3.39, 5.92, 10.62], [5.3, 1.97, 10.77], [1.04, 4.48, 11.52], [1.05, 7.35, 11.52], [3.73, 3.41, 12.13], [3.73, 0.53, 12.13], [2.61, 5.92, 12.87], [0.7, 1.97, 12.91], [0.0, 0.0, 13.23], [0.0, 3.94, 13.23], [4.71, 5.92, 13.56], [2.81, 1.97, 13.6], [1.68, 4.48, 14.34], [1.68, 7.36, 14.34], [4.39, 3.41, 14.99], [4.39, 0.53, 14.99], [0.1, 5.92, 15.73], [2.01, 1.97, 15.77], [2.71, 0.0, 16.09], [2.71, 3.94, 16.09], [3.41, 5.92, 16.42], [5.31, 1.97, 16.46], [1.03, 4.48, 17.19], [1.03, 7.36, 17.19], [3.73, 3.41, 17.85], [3.73, 0.53, 17.85], [2.61, 5.92, 18.59], [0.7, 1.97, 18.62], [0.0, 0.0, 18.95], [0.0, 3.94, 18.95], [4.71, 5.92, 19.27], [2.81, 1.97, 19.31], [1.68, 4.48, 20.05], [1.68, 7.36, 20.05], [4.39, 3.42, 20.71], [4.39, 0.53, 20.7], [0.12, 5.92, 21.42], [2.04, 1.97, 21.57], [2.72, 7.86, 21.77], [2.72, 3.97, 21.77], [3.43, 5.92, 22.14], [5.29, 1.97, 22.15], [1.05, 4.51, 22.94], [1.05, 7.33, 22.94], [3.81, 3.47, 23.52], [3.81, 0.48, 23.52], [2.64, 5.92, 24.25], [0.54, 1.97, 24.35], [0.02, 7.84, 24.69], [0.02, 4.0, 24.69], [4.73, 5.92, 25.2], [2.66, 1.98, 24.7], [1.92, 4.2, 25.53], [1.91, 7.63, 25.53], [2.28, 7.89, 37.93], [4.99, 1.97, 38.07], [4.99, 7.89, 35.46], [2.28, 1.97, 35.39], [2.28, 7.89, 32.79], [4.99, 1.97, 32.79], [4.97, 7.85, 30.13], [2.28, 1.97, 30.26], [2.21, 0.05, 27.63], [4.8, 1.97, 27.51], [2.28, 3.94, 37.93], [4.99, 5.92, 38.07], [4.99, 3.94, 35.46], [2.28, 5.91, 35.39], [2.28, 3.94, 32.79], [4.99, 5.91, 32.79], [4.97, 3.97, 30.13], [2.25, 5.91, 30.19], [2.2, 3.89, 27.63], [4.86, 5.92, 27.36]], "relaxed_positions_A": [[3.43, 3.81, 6.73], [3.43, 0.14, 6.74], [2.8, 5.92, 7.41], [0.57, 1.97, 7.18], [5.25, 0.12, 7.59], [5.25, 3.83, 7.59], [4.91, 5.92, 7.75], [2.65, 1.98, 7.75], [1.57, 4.49, 8.69], [1.57, 7.35, 8.69], [4.4, 3.44, 9.34], [4.4, 0.51, 9.34], [0.15, 5.92, 10.01], [1.99, 1.97, 10.01], [2.67, 0.02, 10.38], [2.67, 3.92, 10.38], [3.39, 5.92, 10.62], [5.3, 1.97, 10.77], [1.04, 4.48, 11.52], [1.05, 7.35, 11.52], [3.73, 3.41, 12.13], [3.73, 0.53, 12.13], [2.61, 5.92, 12.87], [0.7, 1.97, 12.91], [0.0, 0.0, 13.23], [0.0, 3.94, 13.23], [4.71, 5.92, 13.56], [2.81, 1.97, 13.6], [1.68, 4.48, 14.34], [1.68, 7.36, 14.34], [4.39, 3.41, 14.99], [4.39, 0.53, 14.99], [0.1, 5.92, 15.73], [2.01, 1.97, 15.77], [2.71, 0.0, 16.09], [2.71, 3.94, 16.09], [3.41, 5.92, 16.42], [5.31, 1.97, 16.46], [1.03, 4.48, 17.19], [1.03, 7.36, 17.19], [3.73, 3.41, 17.85], [3.73, 0.53, 17.85], [2.61, 5.92, 18.59], [0.7, 1.97, 18.62], [0.0, 0.0, 18.95], [0.0, 3.94, 18.95], [4.71, 5.92, 19.27], [2.81, 1.97, 19.31], [1.68, 4.48, 20.05], [1.68, 7.36, 20.05], [4.38, 3.41, 20.67], [4.38, 0.53, 20.67], [0.12, 5.92, 21.44], [2.04, 1.97, 21.53], [2.72, 7.87, 21.79], [2.72, 3.96, 21.79], [3.43, 5.92, 22.13], [5.29, 1.97, 22.16], [1.05, 4.49, 22.92], [1.05, 7.34, 22.92], [3.82, 3.46, 23.51], [3.82, 0.48, 23.51], [2.66, 5.92, 24.29], [0.59, 1.97, 24.28], [0.04, 7.86, 24.71], [0.04, 3.97, 24.71], [4.75, 5.92, 25.16], [2.68, 1.97, 24.74], [1.92, 4.2, 25.54], [1.92, 7.63, 25.54], [2.19, 7.89, 37.9], [4.9, 1.97, 38.04], [4.9, 7.89, 35.43], [2.2, 1.97, 35.37], [2.19, 7.89, 32.76], [4.9, 1.97, 32.76], [4.95, 7.85, 30.11], [2.29, 1.97, 30.23], [2.23, 0.05, 27.63], [4.82, 1.97, 27.51], [2.19, 3.94, 37.9], [4.9, 5.92, 38.04], [4.9, 3.94, 35.43], [2.2, 5.92, 35.37], [2.19, 3.94, 32.76], [4.9, 5.92, 32.76], [4.95, 3.98, 30.11], [2.23, 5.92, 30.18], [2.23, 3.9, 27.63], [4.89, 5.92, 27.35]], "largest_force_eV_per_A": 0.046}, "run_times": ["structure search with the learned potential PET-MAD and D3 (90 atoms): 149 s on 16 vCPUs (AMD EPYC).", "r²SCAN+rVV10 potentials and edges of a bulk crystal in our DFT code (20 atoms): 13 s on 16 vCPUs (AMD EPYC).", "HSE06 band edges of a bulk crystal in our DFT code (20 atoms): 14 s on 60 vCPUs (AMD EPYC).", "r²SCAN+rVV10 relaxation of a slab in our DFT code, 3 runs (20 to 90 atoms): 32 to 317 s each on 16 vCPUs (AMD EPYC, Intel Xeon).", "r²SCAN+rVV10 single point of a slab in our DFT code, 3 runs (20 to 90 atoms): 15 to 265 s each on 16 vCPUs (AMD EPYC)."]}